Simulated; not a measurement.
{"material": "P-3m1 PtS₂(0001) on Pnnm PtO₂(010)", "family": "junctions of semiconductors and insulators", "design": {"substrate": "PtO2", "film": "PtS2", "fit": 1}, "method": "One abrupt interface between two stoichiometric slabs in vacuum, at 0 K, with the film strained to the substrate. Indices are on the axes of each space group's standard setting. Each crystal was relaxed beforehand in r²SCAN+rVV10 in VASP. The learned potential PET-MAD ranked its faces and endings, and with D3 chose the arrangement, and but for magnetic metals and some other magnets set the film's thinning and inner displacements and each slab's far face, which DFT holds as they are. r²SCAN+rVV10 in our DFT code (PAW, 480 eV, dipole correction) relaxed up to 6 Å on each side of the interface, and the same atoms of each slab alone, for up to three pairs of endings. The values are those of the pair with the highest work of separation less the cost of its two cuts, which is the potential's less what the bare slabs gain in DFT. Band edges are those of the unstrained bulk crystals in HSE06, plus any spin–orbit shift from r²SCAN in VASP, lined up by the atoms' potentials in each slab's middle, and followed to the interface along any field there.", "check_against_measurements": {"summary": "The valence offsets were compared with published measurements on 103 pairs, whatever face was measured, and the conduction offsets on 40, many of them derived from measured gaps. They were 0.91 and 0.93 eV off (root mean square). Half of the valence offsets were within 0.38 eV, but 19 missed by over 1 eV, and the worst by 3.9 eV. Sorted afterwards, those with a face that is said to be made neutral by a partly filled plane, or with a warning of a field, did no better than predicting no change, and those with a gap of over 6 eV were about 1.2 eV off. The work and the dipole are unchecked. About a fifth of the library was added after this comparison: most of its magnets, ordered alloys and semimetals, every crystal of over 24 atoms, and those with Pr, Nd or a noble gas.", "properties": {"valence offset": {"bar": "missed, with a mean error in a change of 0.92 eV, against a bar of 0.35 and 1.76 for predicting no change", "least_change_taken_as_resolved": "0.95 eV"}, "conduction offset": {"bar": "missed, with a mean error in a change of 0.70 eV, against a bar of 0.35 and 1.42 for predicting no change", "least_change_taken_as_resolved": "0.95 eV"}}}, "warnings": ["Nothing tests how far the two crystals would react in time, or whether this interface could be grown. Other faces, endings or oxygen contents can give very different values."], "caution": "Some of these results are doubtful; see the notes after them.", "substrate": {"formula": "PtO2", "space_group": "Pnnm", "lattice_lengths_A": [4.501, 4.525, 3.154], "face": "(010)", "cells_in_the_ending": 1, "outer_planes_before_relaxing": "O, Pt at 1.1 Å, O₂ at 2.2 Å (the cut goes through a plane of O₂, and leaves it partly filled, with O)", "on_the_relaxed_bare_face": "each element's outermost atom lies at a depth of 0.0 Å for O and 1.1 Å for Pt", "hse06_gap_eV": 2.11, "r2scan_rvv10_gap_without_spin_orbit_coupling_eV": 0.87, "spin_orbit_coupling_included": true, "bare_ionisation_energy_eV": 8.48, "bare_electron_affinity_eV": 6.37}, "film": {"formula": "PtS2", "space_group": "P-3m1", "lattice_lengths_A": [3.556, 3.556, 5.094], "face": "(0001)", "cells_in_the_ending": 1, "outer_planes_before_relaxing": "S, Pt at 1.2 Å, S at 2.5 Å", "on_the_relaxed_bare_face": "each element's outermost atom lies at a depth of 0.0 Å for S and 1.2 Å for Pt", "note": "The lattice lengths are the unstrained crystal's, and the bare levels the strained film's.", "hse06_gap_eV": 1.2, "r2scan_rvv10_gap_without_spin_orbit_coupling_eV": 0.73, "spin_orbit_coupling_included": true, "bare_ionisation_energy_eV": 6.01, "bare_electron_affinity_eV": 4.81}, "fit": "5 cells of PtS₂(0001) on 4 of PtO₂(010), with [1-100] along [001], in 56.8 Å² and 195 atoms; the film is strained by +2.4% and +1.3% in the plane and −2.8% along its normal", "values": {"valence_offset_eV": 0.68, "conduction_offset_eV": -0.24, "work_of_separation_J_per_m2": 0.51, "shortest_distance_across_A": 2.38, "interface_dipole_eV": -1.79, "alignment": "straddling (type I), with the lower conduction edge in PtS₂ and the higher valence edge in PtS₂"}, "standard_errors": {}, "definitions": {"valence_offset_eV": "The film's valence edge less the substrate's.", "conduction_offset_eV": "The film's conduction edge less the substrate's.", "work_of_separation_J_per_m2": "The energy to part the interface into two relaxed slabs, with the film still strained.", "shortest_distance_across_A": "The shortest distance between an atom of the substrate and one of the film.", "interface_dipole_eV": "How far joining raises the film's levels against the substrate's, from where a common vacuum level puts them."}, "search": ["the learned potential PET-MAD, with D3's dispersion, relaxed 32 placings, and has a work of separation of 0.48 J/m² for this one", "PtO₂ ends, before relaxing and in one cell of its face, in O, Pt at 1.1 Å, O₂ at 2.2 Å (the cut goes through a plane of O₂, and leaves it partly filled, with O)", "PtS₂ ends, before relaxing and in one cell of its face, in S, Pt at 1.2 Å, S at 2.5 Å"], "other_endings": [], "bonding": "shortest distance across 2.38 Å (S–Pt, the film's atom first); contacts within 1.17 times their covalent radii and 0.7 Å of both atoms' shortest: S–Pt 5.3 per nm² at 2.38–2.54 Å", "structure": {"cell_A": [[-6.309, 0.0, 0.0], [-3.154, -9.003, 0.0], [0.0, 0.0, 60.48]], "symbols": "O Pt O O Pt O O Pt O O Pt O O Pt O O Pt O O Pt O O Pt O O Pt O O Pt O O Pt O O Pt O O Pt O O Pt O O Pt O O Pt O O Pt O O Pt O O Pt O O Pt O O Pt O O Pt O O Pt O O Pt O O Pt O O Pt O O Pt O O Pt O O Pt O O Pt O O Pt O O Pt O O Pt O O Pt O O Pt O O Pt O O Pt O O Pt O O Pt O O Pt O S Pt S S Pt S S Pt S S Pt S S Pt S S Pt S S Pt S S Pt S S Pt S S Pt S S Pt S S Pt S S Pt S S Pt S S Pt S S Pt S S Pt S S Pt S S Pt S S Pt S S Pt S S Pt S S Pt S S Pt S S Pt S", "substrate_atoms": 120, "positions_from_the_learned_potential_A": [[-6.31, -1.84, 7.23], [-4.73, -2.29, 8.32], [-6.31, -2.89, 9.4], [-4.73, -0.59, 9.36], [-6.31, -4.5, 10.53], [-4.73, -3.87, 11.61], [-6.31, -1.61, 11.7], [-4.73, -2.25, 12.78], [-6.31, -2.88, 13.86], [-4.73, -0.63, 13.95], [-6.31, -4.5, 15.04], [-4.73, -3.87, 16.12], [-6.31, -1.62, 16.22], [-4.73, -2.25, 17.3], [-6.31, -2.88, 18.38], [-4.73, -0.63, 18.48], [-6.31, -4.5, 19.56], [-4.73, -3.87, 20.65], [-6.31, -1.62, 20.74], [-4.73, -2.25, 21.82], [-6.31, -2.88, 22.91], [-4.73, -0.63, 23.0], [-6.31, -4.47, 24.08], [-4.73, -3.6, 24.94], [-6.31, -1.3, 25.57], [-4.74, -2.25, 26.4], [-6.31, -3.33, 27.04], [-4.71, -1.07, 28.02], [-6.3, -4.51, 28.67], [-4.69, -3.53, 29.31], [-3.16, -1.84, 7.23], [-1.58, -2.29, 8.32], [-3.16, -2.89, 9.4], [-1.58, -0.59, 9.36], [-3.16, -4.5, 10.53], [-1.58, -3.87, 11.61], [-3.15, -1.61, 11.7], [-1.58, -2.25, 12.78], [-3.15, -2.88, 13.86], [-1.58, -0.63, 13.95], [-3.15, -4.5, 15.04], [-1.58, -3.87, 16.12], [-3.15, -1.62, 16.22], [-1.58, -2.25, 17.3], [-3.15, -2.88, 18.38], [-1.58, -0.63, 18.48], [-3.15, -4.5, 19.56], [-1.58, -3.87, 20.65], [-3.15, -1.62, 20.74], [-1.58, -2.25, 21.82], [-3.15, -2.88, 22.91], [-1.58, -0.63, 23.0], [-3.16, -4.47, 24.08], [-1.58, -3.6, 24.94], [-3.15, -1.31, 25.58], [-1.57, -2.25, 26.4], [-3.16, -3.32, 27.05], [-1.59, -1.07, 28.01], [-3.15, -4.56, 28.57], [-1.61, -3.55, 29.3], [-6.31, -6.34, 7.23], [-4.73, -6.79, 8.32], [-6.31, -7.39, 9.4], [-4.73, -5.09, 9.36], [-6.31, -9.0, 10.53], [-4.73, -8.37, 11.61], [-6.31, -6.11, 11.7], [-4.73, -6.75, 12.78], [-6.31, -7.38, 13.86], [-4.73, -5.13, 13.95], [-3.15, 0.0, 15.04], [-4.73, -8.37, 16.12], [-6.31, -6.12, 16.22], [-4.73, -6.75, 17.3], [-6.31, -7.38, 18.38], [-4.73, -5.13, 18.48], [-3.15, 0.0, 19.56], [-4.73, -8.37, 20.65], [-6.31, -6.12, 20.74], [-4.73, -6.75, 21.82], [-6.31, -7.38, 22.91], [-4.73, -5.13, 23.0], [-6.31, -8.98, 24.07], [-4.73, -8.09, 24.89], [-6.31, -5.81, 25.57], [-4.73, -6.79, 26.36], [-6.31, -7.89, 26.97], [-4.73, -5.59, 27.95], [-6.3, -8.9, 28.69], [-4.69, -7.92, 29.29], [-3.16, -6.34, 7.23], [-7.89, -6.79, 8.32], [-3.16, -7.39, 9.4], [-7.89, -5.09, 9.36], [-3.16, -9.0, 10.53], [-7.89, -8.37, 11.61], [-3.15, -6.11, 11.7], [-7.89, -6.75, 12.78], [-3.15, -7.38, 13.86], [-7.89, -5.13, 13.95], [0.0, 0.0, 15.04], [-7.89, -8.37, 16.12], [-3.15, -6.12, 16.22], [-7.89, -6.75, 17.3], [-3.15, -7.38, 18.38], [-7.89, -5.13, 18.48], [0.0, 0.0, 19.56], [-7.89, -8.37, 20.65], [-3.15, -6.12, 20.74], [-7.89, -6.75, 21.82], [-3.15, -7.38, 22.91], [-7.89, -5.13, 23.0], [-3.16, -8.98, 24.07], [-7.89, -8.09, 24.89], [-3.16, -5.79, 25.6], [-7.88, -6.79, 26.36], [-3.15, -7.86, 27.04], [-7.88, -5.61, 27.96], [-6.31, -0.03, 28.66], [-7.94, -7.96, 29.35], [-2.16, -4.92, 53.25], [-1.1, -3.13, 52.05], [-3.19, -3.12, 50.88], [-2.13, -4.92, 48.29], [-7.38, -3.12, 47.1], [-3.17, -3.12, 45.92], [-2.13, -4.92, 43.34], [-7.38, -3.12, 42.15], [-3.17, -3.12, 40.96], [-2.13, -4.92, 38.39], [-7.38, -3.12, 37.2], [-3.17, -3.12, 36.01], [-2.08, -4.94, 33.43], [-7.37, -3.12, 32.24], [-3.16, -3.1, 31.19], [-5.31, -6.73, 53.25], [-4.25, -4.93, 52.05], [-6.35, -4.92, 50.88], [-5.28, -6.72, 48.29], [-4.22, -4.92, 47.1], [-6.32, -4.92, 45.92], [-5.28, -6.72, 43.34], [-4.22, -4.92, 42.15], [-6.32, -4.92, 40.96], [-5.28, -6.72, 38.39], [-4.22, -4.92, 37.2], [-6.32, -4.92, 36.01], [-5.27, -6.78, 33.43], [-4.19, -4.93, 32.31], [-6.27, -4.99, 31.04], [-2.16, -1.32, 53.25], [-4.25, -8.53, 52.05], [-6.35, -8.53, 50.88], [-2.13, -1.32, 48.29], [-4.22, -8.52, 47.1], [-6.32, -8.52, 45.92], [-2.13, -1.32, 43.34], [-4.22, -8.52, 42.15], [-6.32, -8.52, 40.96], [-2.13, -1.32, 38.39], [-4.22, -8.52, 37.2], [-6.32, -8.52, 36.01], [-2.09, -1.35, 33.44], [-4.19, -8.53, 32.24], [-6.27, -8.7, 31.1], [-8.46, -8.53, 53.25], [-7.41, -6.73, 52.05], [-3.19, -6.72, 50.88], [-8.44, -8.52, 48.29], [-7.38, -6.72, 47.1], [-3.17, -6.72, 45.92], [-8.44, -8.52, 43.34], [-7.38, -6.72, 42.15], [-3.17, -6.72, 40.96], [-8.44, -8.52, 38.39], [-7.38, -6.72, 37.2], [-3.17, -6.72, 36.01], [-8.43, -8.48, 33.45], [-7.37, -6.74, 32.21], [-3.13, -6.62, 31.05], [-5.31, -3.12, 53.25], [-4.25, -1.32, 52.05], [-6.35, -1.32, 50.88], [-5.28, -3.12, 48.29], [-4.22, -1.32, 47.1], [-6.32, -1.32, 45.92], [-5.28, -3.12, 43.34], [-4.22, -1.32, 42.15], [-6.32, -1.32, 40.96], [-5.28, -3.12, 38.39], [-4.22, -1.32, 37.2], [-6.32, -1.32, 36.01], [-5.28, -3.13, 33.49], [-4.22, -1.34, 32.32], [-6.28, -1.24, 30.97]], "relaxed_positions_A": [[-6.31, -1.84, 7.23], [-4.73, -2.29, 8.32], [-6.31, -2.89, 9.4], [-4.73, -0.59, 9.36], [-6.31, -4.5, 10.53], [-4.73, -3.87, 11.61], [-6.31, -1.61, 11.7], [-4.73, -2.25, 12.78], [-6.31, -2.88, 13.86], [-4.73, -0.63, 13.95], [-6.31, -4.5, 15.04], [-4.73, -3.87, 16.12], [-6.31, -1.62, 16.22], [-4.73, -2.25, 17.3], [-6.31, -2.88, 18.38], [-4.73, -0.63, 18.48], [-6.31, -4.5, 19.56], [-4.73, -3.87, 20.65], [-6.31, -1.62, 20.74], [-4.73, -2.25, 21.82], [-6.31, -2.88, 22.91], [-4.73, -0.63, 23.0], [-6.31, -4.47, 24.09], [-4.73, -3.54, 24.89], [-6.31, -1.27, 25.61], [-4.73, -2.24, 26.4], [-6.31, -3.35, 26.99], [-4.7, -1.07, 28.04], [-6.3, -4.49, 28.65], [-4.72, -3.47, 29.25], [-3.16, -1.84, 7.23], [-1.58, -2.29, 8.32], [-3.16, -2.89, 9.4], [-1.58, -0.59, 9.36], [-3.16, -4.5, 10.53], [-1.58, -3.87, 11.61], [-3.15, -1.61, 11.7], [-1.58, -2.25, 12.78], [-3.15, -2.88, 13.86], [-1.58, -0.63, 13.95], [-3.15, -4.5, 15.04], [-1.58, -3.87, 16.12], [-3.15, -1.62, 16.22], [-1.58, -2.25, 17.3], [-3.15, -2.88, 18.38], [-1.58, -0.63, 18.48], [-3.15, -4.5, 19.56], [-1.58, -3.87, 20.65], [-3.15, -1.62, 20.74], [-1.58, -2.25, 21.82], [-3.15, -2.88, 22.91], [-1.58, -0.63, 23.0], [-3.15, -4.47, 24.09], [-1.58, -3.55, 24.9], [-3.16, -1.27, 25.61], [-1.57, -2.24, 26.4], [-3.15, -3.29, 27.0], [-1.6, -1.06, 28.03], [-3.15, -4.52, 28.52], [-1.58, -3.48, 29.23], [-6.31, -6.34, 7.23], [-4.73, -6.79, 8.32], [-6.31, -7.39, 9.4], [-4.73, -5.09, 9.36], [-6.31, -9.0, 10.53], [-4.73, -8.37, 11.61], [-6.31, -6.11, 11.7], [-4.73, -6.75, 12.78], [-6.31, -7.38, 13.86], [-4.73, -5.13, 13.95], [-3.15, 0.0, 15.04], [-4.73, -8.37, 16.12], [-6.31, -6.12, 16.22], [-4.73, -6.75, 17.3], [-6.31, -7.38, 18.38], [-4.73, -5.13, 18.48], [-3.15, 0.0, 19.56], [-4.73, -8.37, 20.65], [-6.31, -6.12, 20.74], [-4.73, -6.75, 21.82], [-6.31, -7.38, 22.91], [-4.73, -5.13, 23.0], [-6.31, -8.98, 24.08], [-4.73, -8.04, 24.85], [-6.31, -5.79, 25.62], [-4.73, -6.79, 26.38], [-6.31, -7.91, 26.92], [-4.72, -5.6, 27.98], [-6.3, -8.87, 28.67], [-4.69, -7.85, 29.23], [-3.16, -6.34, 7.23], [-7.89, -6.79, 8.32], [-3.16, -7.39, 9.4], [-7.89, -5.09, 9.36], [-3.16, -9.0, 10.53], [-7.89, -8.37, 11.61], [-3.15, -6.11, 11.7], [-7.89, -6.75, 12.78], [-3.15, -7.38, 13.86], [-7.89, -5.13, 13.95], [0.0, 0.0, 15.04], [-7.89, -8.37, 16.12], [-3.15, -6.12, 16.22], [-7.89, -6.75, 17.3], [-3.15, -7.38, 18.38], [-7.89, -5.13, 18.48], [0.0, 0.0, 19.56], [-7.89, -8.37, 20.65], [-3.15, -6.12, 20.74], [-7.89, -6.75, 21.82], [-3.15, -7.38, 22.91], [-7.89, -5.13, 23.0], [-3.15, -8.98, 24.07], [-7.89, -8.04, 24.85], [-3.15, -5.76, 25.65], [-7.89, -6.79, 26.38], [-3.15, -7.87, 27.02], [-7.89, -5.61, 27.98], [-6.31, -0.01, 28.66], [-7.94, -7.9, 29.29], [-2.15, -4.94, 53.15], [-1.09, -3.14, 51.95], [-3.19, -3.14, 50.77], [-2.12, -4.93, 48.18], [-7.37, -3.13, 47.0], [-3.16, -3.13, 45.81], [-2.12, -4.93, 43.23], [-7.37, -3.13, 42.05], [-3.16, -3.13, 40.86], [-2.12, -4.93, 38.28], [-7.37, -3.13, 37.1], [-3.16, -3.13, 35.91], [-2.08, -4.95, 33.35], [-7.37, -3.14, 32.16], [-3.17, -3.09, 31.09], [-5.3, -6.74, 53.15], [-4.24, -4.94, 51.95], [-6.34, -4.94, 50.77], [-5.27, -6.73, 48.18], [-4.22, -4.93, 47.0], [-6.31, -4.94, 45.81], [-5.27, -6.73, 43.23], [-4.22, -4.93, 42.05], [-6.31, -4.94, 40.86], [-5.27, -6.73, 38.28], [-4.22, -4.93, 37.1], [-6.31, -4.94, 35.91], [-5.25, -6.78, 33.37], [-4.18, -4.94, 32.22], [-6.27, -5.0, 30.97], [-2.15, -1.34, 53.15], [-4.24, -8.54, 51.95], [-6.34, -8.54, 50.77], [-2.12, -1.33, 48.18], [-4.22, -8.54, 47.0], [-6.31, -8.54, 45.81], [-2.12, -1.33, 43.23], [-4.22, -8.54, 42.05], [-6.31, -8.54, 40.86], [-2.12, -1.33, 38.28], [-4.22, -8.54, 37.1], [-6.31, -8.54, 35.91], [-2.07, -1.38, 33.38], [-4.18, -8.55, 32.18], [-6.26, -8.71, 31.05], [-8.46, -8.54, 53.15], [-7.4, -6.74, 51.95], [-3.19, -6.74, 50.77], [-8.43, -8.54, 48.18], [-7.37, -6.73, 47.0], [-3.16, -6.74, 45.81], [-8.43, -8.54, 43.23], [-7.37, -6.73, 42.05], [-3.16, -6.74, 40.86], [-8.43, -8.54, 38.28], [-7.37, -6.73, 37.1], [-3.16, -6.74, 35.91], [-8.43, -8.48, 33.4], [-7.36, -6.75, 32.14], [-3.13, -6.65, 30.98], [-5.3, -3.14, 53.15], [-4.24, -1.34, 51.95], [-6.34, -1.34, 50.77], [-5.27, -3.13, 48.18], [-4.22, -1.33, 47.0], [-6.31, -1.33, 45.81], [-5.27, -3.13, 43.23], [-4.22, -1.33, 42.05], [-6.31, -1.33, 40.86], [-5.27, -3.13, 38.28], [-4.22, -1.33, 37.1], [-6.31, -1.33, 35.91], [-5.28, -3.15, 33.42], [-4.2, -1.35, 32.27], [-6.27, -1.24, 30.89]], "largest_force_eV_per_A": 0.053}, "notes_on_the_results": {"warnings": ["Alone, the slab of PtO₂ has states deep in its gap, as a face that isn't fully reconstructed does. Its bare levels, the dipole and the work may therefore be far from a real surface's, and so may the line-up where the crystals hardly bond."]}, "run_times": ["structure search with the learned potential PET-MAD and D3 (195 atoms): 507 s on 16 vCPUs (AMD EPYC).", "r²SCAN+rVV10 potentials and edges of a bulk crystal in our DFT code, 2 runs (3 to 6 atoms): 4 to 5 s each on 16 vCPUs (AMD EPYC).", "HSE06 band edges of a bulk crystal in our DFT code, 2 runs (3 to 6 atoms): 6 s each on 16 vCPUs (AMD EPYC, Intel Xeon).", "r²SCAN+rVV10 relaxation of a slab in our DFT code, 3 runs (75 to 195 atoms): 81 to 657 s each on 16 vCPUs (AMD EPYC).", "r²SCAN+rVV10 single point of a slab in our DFT code, 3 runs (75 to 195 atoms): 56 to 376 s each on 16 vCPUs (AMD EPYC, Intel Xeon)."]}